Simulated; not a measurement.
{"subject": "Segregation of O to the Σ13 (31-40)[0001] symmetric tilt boundary of Ru (hcp)", "series": ["Guests at the Σ13 (31-40)[0001] symmetric tilt boundary of Ru (hcp), in which the guest changes", "O at the grain boundaries of Ru (hcp), in which the boundary changes", "O at the Σ13 (31-40)[0001] symmetric tilt boundary of hcp metals, in which the host changes"], "method": "Plane-wave PAW r²SCAN, at a cutoff of 540 eV, with no spin–orbit coupling, zero-point energy or entropy. The periodic cell has 144 sites and one guest for every 0.83 nm² of the boundary, 8.5 Å from its images. Its size is fixed, and its second boundary, whose atoms are held, is 12.0 Å away. The learned potential PET-MAD proposed forms at the boundary from 143 starts. r²SCAN relaxed 18 of those forms, mostly the likeliest to be lowest. The perfect crystal, in a cell of 96 sites, was searched likewise. The starts had the guest both on sites and in holes, and an atom that it replaces goes to the perfect crystal. A guest beside a vacancy wasn't tried, and a large one may lie lower there. Relaxations ran to 0.015 eV/Å, looser than the program's default, on 5 k-points with a Gaussian smearing of 0.25 eV. Each energy is a single point on 30 k-points, at a smearing of 0.15 eV, with a search for lower electronic states, extrapolated to no smearing. In those the program solves a few k-points and interpolates to the rest, which isn't its default, and the search's trials take a coarser mesh. The other cells' meshes are about as dense. The other methods are such single points on r²SCAN's lowest structures, scaled to their own volume of Ru: PBEsol (510 eV, lengths × 0.9954) and RPBE (510 eV, lengths × 1.0116). Neighbours are an element's atoms up to 1.25 times as far as its nearest. A segregation energy is a form's energy less that of the guest's lowest form in the perfect crystal, so a negative one means that the boundary binds it. Whether the guest would dissolve or precipitate isn't tested.", "known_errors": "In our tests on 14 cases in metals, twice the area moved the lowest segregation energy by 0.04 eV on average (6% of the mean size, and at most 0.20 eV), and the change in the work of separation by 0.05 eV on average (5% of the mean size, and at most 0.39 eV). Harder searches on other potentials found a form over 0.05 eV lower, in the bulk or at the boundary, in none of 40 random cases, and on the faces in 1 of 40.", "lab_check": "This sort missed its lab check, of segregation energies in metals. Differences between guests' enthalpies in one metal were off by 0.43 eV, or 139% of their measured size. The median of three of our higher-energy boundaries stood for a polycrystal. Ours is the lowest site's energy at 0 K, while a measurement is made hot, and averages over many sites.", "clean_boundary": {"method": "r²SCAN", "crystal": "hcp", "sigma": 13, "disorientation_deg": 27.8, "work_of_separation_J_m2": 5.06, "roomiest_hole_radius_A": 1.99, "roomiest_hole_radius_in_the_bulk_A": 1.89, "repeat_in_coincidence_cells": 1, "found_by": "A search of 13,219 trials on interatomic potentials, ranked by the learned PET-MAD, varied the grains' slide, the boundary's number of atoms and its repeat, at the crystal's composition. r²SCAN relaxed the lowest candidates, and this is the lowest of those that ended soundly, or the simplest that ties with it."}, "in_the_perfect_crystal": [{"form": "interstitial", "r²SCAN": {"nearest_site_of_the_clean_cell_A": 1.49, "guest_to_neighbours_A": {"Ru": [1.87, 1.9, 1.91, 1.91]}, "guest_Voronoi_volume_A3": 9.8, "largest_move_of_the_host_A": 0.38, "guest_Bader_charge_e": -0.98, "guest_Hirshfeld_moment_muB": 0.0}, "PBEsol": {"guest_Hirshfeld_moment_muB": 0.0}, "RPBE": {"guest_Hirshfeld_moment_muB": 0.0}}, {"form": "in place of Ru", "r²SCAN": {"site_without_the_guest": {"neighbours": "12 Ru at a mean 2.67 Å", "Voronoi_volume_A3": 13.5}, "guest_off_that_site_A": 1.0, "guest_to_neighbours_A": {"Ru": [1.97, 1.97, 1.97]}, "guest_Voronoi_volume_A3": 13.0, "largest_move_of_the_host_A": 0.05, "guest_Bader_charge_e": -0.89, "guest_Hirshfeld_moment_muB": 0.0, "above_the_lowest_eV": 0.29}}], "at_the_boundary": [{"form": "interstitial, 0.6 Å from the plane", "such_places_per_nm2": 9.63, "r²SCAN": {"nearest_site_of_the_clean_cell_A": 1.78, "guest_to_neighbours_A": {"Ru": [1.96, 1.99, 2.0, 2.15]}, "guest_Voronoi_volume_A3": 10.5, "largest_move_of_the_host_A": 0.22, "guest_Bader_charge_e": -0.97, "guest_Hirshfeld_moment_muB": 0.0, "segregation_energy_eV": -1.84}, "PBEsol": {"guest_Hirshfeld_moment_muB": 0.0}, "RPBE": {"guest_Hirshfeld_moment_muB": 0.0}}, {"form": "interstitial, 0.8 Å from the plane", "such_places_per_nm2": 9.63, "r²SCAN": {"nearest_site_of_the_clean_cell_A": 1.45, "guest_to_neighbours_A": {"Ru": [1.95, 1.98, 2.04, 2.05]}, "guest_Voronoi_volume_A3": 10.8, "largest_move_of_the_host_A": 0.59, "guest_Bader_charge_e": -0.99, "guest_Hirshfeld_moment_muB": 0.0, "segregation_energy_eV": -1.8}}, {"form": "interstitial, 1.9 Å from the plane", "such_places_per_nm2": 9.63, "r²SCAN": {"nearest_site_of_the_clean_cell_A": 1.18, "guest_to_neighbours_A": {"Ru": [1.99, 2.01, 2.03, 2.21, 2.35]}, "guest_Voronoi_volume_A3": 10.9, "largest_move_of_the_host_A": 0.9, "guest_Bader_charge_e": -0.99, "guest_Hirshfeld_moment_muB": 0.0, "segregation_energy_eV": -1.73}}, {"form": "interstitial, 1.8 Å from the plane", "such_places_per_nm2": 9.63, "r²SCAN": {"nearest_site_of_the_clean_cell_A": 1.09, "guest_to_neighbours_A": {"Ru": [1.99, 2.0, 2.03, 2.05]}, "guest_Voronoi_volume_A3": 11.1, "largest_move_of_the_host_A": 0.95, "guest_Bader_charge_e": -0.99, "guest_Hirshfeld_moment_muB": 0.0, "segregation_energy_eV": -1.52}}, {"form": "interstitial, 0.6 Å from the plane", "such_places_per_nm2": 9.63, "r²SCAN": {"nearest_site_of_the_clean_cell_A": 1.59, "guest_to_neighbours_A": {"Ru": [1.94, 1.98, 1.99, 2.01]}, "guest_Voronoi_volume_A3": 11.0, "largest_move_of_the_host_A": 0.48, "guest_Bader_charge_e": -0.98, "guest_Hirshfeld_moment_muB": 0.0, "segregation_energy_eV": -1.51}}, {"form": "interstitial, on the plane", "such_places_per_nm2": 9.63, "r²SCAN": {"nearest_site_of_the_clean_cell_A": 1.62, "guest_to_neighbours_A": {"Ru": [1.91, 1.94, 1.94, 2.16]}, "guest_Voronoi_volume_A3": 11.0, "largest_move_of_the_host_A": 0.34, "guest_Bader_charge_e": -0.97, "guest_Hirshfeld_moment_muB": 0.0, "segregation_energy_eV": -1.31}}, {"form": "in place of Ru, 0.7 Å from the plane", "such_places_per_nm2": 4.81, "r²SCAN": {"site_without_the_guest": {"neighbours": "11 Ru at a mean 2.75 Å", "Voronoi_volume_A3": 14.9}, "guest_off_that_site_A": 1.28, "guest_to_neighbours_A": {"Ru": [2.03, 2.06, 2.13, 2.17]}, "guest_Voronoi_volume_A3": 14.0, "largest_move_of_the_host_A": 0.19, "guest_Bader_charge_e": -0.96, "guest_Hirshfeld_moment_muB": 0.0, "segregation_energy_eV": -1.29}}, {"form": "in place of Ru, on the plane", "such_places_per_nm2": 4.81, "r²SCAN": {"site_without_the_guest": {"neighbours": "9 Ru at a mean 2.60 Å", "Voronoi_volume_A3": 13.9}, "guest_off_that_site_A": 1.2, "guest_to_neighbours_A": {"Ru": [2.06, 2.06, 2.07, 2.2, 2.44]}, "guest_Voronoi_volume_A3": 12.6, "largest_move_of_the_host_A": 0.16, "guest_Bader_charge_e": -0.98, "guest_Hirshfeld_moment_muB": 0.0, "segregation_energy_eV": -1.26}}, {"form": "interstitial, 1.0 Å from the plane", "such_places_per_nm2": 9.63, "r²SCAN": {"nearest_site_of_the_clean_cell_A": 1.25, "guest_to_neighbours_A": {"Ru": [1.95, 1.99, 2.06, 2.09]}, "guest_Voronoi_volume_A3": 11.1, "largest_move_of_the_host_A": 1.02, "guest_Bader_charge_e": -1.0, "guest_Hirshfeld_moment_muB": 0.0, "segregation_energy_eV": -1.21}}, {"form": "interstitial, 0.4 Å from the plane", "such_places_per_nm2": 9.63, "r²SCAN": {"nearest_site_of_the_clean_cell_A": 1.57, "guest_to_neighbours_A": {"Ru": [1.94, 1.96, 2.04, 2.1]}, "guest_Voronoi_volume_A3": 10.7, "largest_move_of_the_host_A": 0.38, "guest_Bader_charge_e": -0.99, "guest_Hirshfeld_moment_muB": 0.0, "segregation_energy_eV": -1.14}}, {"form": "in place of Ru, 1.6 Å from the plane (the tightest site)", "such_places_per_nm2": 4.81, "r²SCAN": {"site_without_the_guest": {"neighbours": "11 Ru at a mean 2.64 Å", "Voronoi_volume_A3": 13.3}, "guest_off_that_site_A": 1.04, "guest_to_neighbours_A": {"Ru": [2.04, 2.05, 2.19, 2.2]}, "guest_Voronoi_volume_A3": 12.7, "largest_move_of_the_host_A": 0.77, "guest_Bader_charge_e": -0.97, "guest_Hirshfeld_moment_muB": 0.0, "segregation_energy_eV": -0.98}}, {"form": "interstitial, 1.4 Å from the plane", "such_places_per_nm2": 9.63, "r²SCAN": {"nearest_site_of_the_clean_cell_A": 1.57, "guest_to_neighbours_A": {"Ru": [1.93, 1.96, 1.98, 2.08, 2.4]}, "guest_Voronoi_volume_A3": 10.6, "largest_move_of_the_host_A": 0.56, "guest_Bader_charge_e": -0.99, "guest_Hirshfeld_moment_muB": 0.0, "segregation_energy_eV": -0.93}}, {"form": "interstitial, 2.2 Å from the plane", "such_places_per_nm2": 9.63, "r²SCAN": {"nearest_site_of_the_clean_cell_A": 1.49, "guest_to_neighbours_A": {"Ru": [1.95, 1.97, 1.99, 2.01]}, "guest_Voronoi_volume_A3": 10.6, "largest_move_of_the_host_A": 0.63, "guest_Bader_charge_e": -0.99, "guest_Hirshfeld_moment_muB": 0.0, "segregation_energy_eV": -0.89}}, {"form": "interstitial, 1.7 Å from the plane", "such_places_per_nm2": 9.63, "r²SCAN": {"nearest_site_of_the_clean_cell_A": 1.46, "guest_to_neighbours_A": {"Ru": [1.94, 1.95, 1.97, 2.01]}, "guest_Voronoi_volume_A3": 10.4, "largest_move_of_the_host_A": 0.78, "guest_Bader_charge_e": -0.99, "guest_Hirshfeld_moment_muB": 0.0, "segregation_energy_eV": -0.79}}, {"form": "near a site of Ru, whose atom it has pushed into a hole, 3.0 Å from the plane", "such_places_per_nm2": 4.81, "r²SCAN": {"site_without_the_guest": {"neighbours": "11 Ru at a mean 2.68 Å", "Voronoi_volume_A3": 14.3}, "guest_off_that_site_A": 0.82, "guest_to_neighbours_A": {"Ru": [2.03, 2.03, 2.05, 2.07]}, "guest_Voronoi_volume_A3": 11.1, "largest_move_of_the_host_but_for_the_pushed_atom_A": 0.69, "guest_Bader_charge_e": -0.98, "guest_Hirshfeld_moment_muB": 0.0, "segregation_energy_eV": -0.69}}, {"form": "interstitial, 1.7 Å from the plane", "such_places_per_nm2": 9.63, "r²SCAN": {"nearest_site_of_the_clean_cell_A": 1.17, "guest_to_neighbours_A": {"Ru": [1.94, 2.01, 2.04, 2.07, 2.29]}, "guest_Voronoi_volume_A3": 10.2, "largest_move_of_the_host_A": 0.8, "guest_Bader_charge_e": -1.0, "guest_Hirshfeld_moment_muB": 0.0, "segregation_energy_eV": -0.64}}, {"form": "interstitial, 0.6 Å from the plane", "such_places_per_nm2": 9.63, "r²SCAN": {"nearest_site_of_the_clean_cell_A": 1.52, "guest_to_neighbours_A": {"Ru": [1.92, 1.92, 1.93, 1.95]}, "guest_Voronoi_volume_A3": 10.4, "largest_move_of_the_host_A": 0.41, "guest_Bader_charge_e": -0.98, "guest_Hirshfeld_moment_muB": 0.0, "segregation_energy_eV": -0.6}}, {"form": "interstitial, 3.6 Å from the plane", "such_places_per_nm2": 9.63, "r²SCAN": {"nearest_site_of_the_clean_cell_A": 1.51, "guest_to_neighbours_A": {"Ru": [1.9, 1.93, 1.94, 1.94]}, "guest_Voronoi_volume_A3": 10.1, "largest_move_of_the_host_A": 0.42, "guest_Bader_charge_e": -0.98, "guest_Hirshfeld_moment_muB": 0.0, "segregation_energy_eV": -0.42}}], "lowest_form": {"segregation_energy_eV": {"r²SCAN": -1.84, "PBEsol": -1.99, "RPBE": -1.72}, "agreement": "The methods agree on the sign. In r²SCAN, PBEsol and RPBE the boundary binds the guest. They span 0.27 eV, or 14% of the largest."}, "cohesion": {"method": "The cell is parted at the weakest cut that was found for the clean boundary (others may be as weak) by 13 Å of vacuum, with a dipole correction, and relaxed. The change in the work of separation is the guest's energy on the faces less that in its lowest form at the boundary (Rice and Wang's measure), so a positive one strengthens it and a negative one embrittles it. This is ideal brittle parting, with no plasticity, and it matters only as far as the guest gathers there. r²SCAN relaxed 13 of the potential's forms on the faces. Places that would also send a loosely bound Ru atom of the face to the perfect crystal aren't counted.", "lab_check": "This sort passed its lab check, of the sign of a guest's effect on cohesion in metals. Most of those measurements are loose, and the size of the change is unchecked.", "doubts": ["Some of these results are doubtful; see the notes after them."], "with_the_guest_in_its_lowest_form_on_or_just_under_either_face": {"form": "added, 0.6 Å beyond the outermost plane of a face", "r²SCAN": {"guest_to_neighbours_A": {"Ru": [2.01, 2.07, 2.09, 2.51]}, "largest_move_of_the_host_A": 0.11, "guest_Bader_charge_e": -0.95, "guest_Hirshfeld_moment_muB": 0.01, "change_in_work_function_eV": 0.1, "segregation_energy_eV": -4.09}, "PBEsol": {"guest_Hirshfeld_moment_muB": 0.0}, "RPBE": {"guest_Hirshfeld_moment_muB": 0.0}, "change_in_work_of_separation_eV_per_guest": {"r²SCAN": -2.25, "PBEsol": -2.38, "RPBE": -2.4}, "at_this_coverage": {"r²SCAN": {"J_m2": -0.43, "percent_of_the_clean_work": -8.6}}, "agreement": "The methods agree on the sign. In r²SCAN, PBEsol and RPBE it lowers the work of separation of the boundary. They span 0.15 eV, or 6% of the largest."}, "with_the_guest_left_where_that_cut_finds_it": {"form": "added, 1.2 Å beyond the outermost plane of a face", "r²SCAN": {"guest_to_neighbours_A": {"Ru": [1.88, 1.91]}, "largest_move_of_the_host_A": 0.12, "guest_Bader_charge_e": -0.85, "guest_Hirshfeld_moment_muB": 0.07, "change_in_work_function_eV": 0.38, "segregation_energy_eV": -4.04}, "PBEsol": {"guest_Hirshfeld_moment_muB": 0.0}, "RPBE": {"guest_Hirshfeld_moment_muB": 0.02}, "change_in_work_of_separation_eV_per_guest": {"r²SCAN": -2.21, "PBEsol": -2.21, "RPBE": -2.39}, "at_this_coverage": {"r²SCAN": {"J_m2": -0.43, "percent_of_the_clean_work": -8.4}}, "agreement": "The methods agree on the sign. In r²SCAN, PBEsol and RPBE it lowers the work of this parting, which isn't the easiest. They span 0.18 eV, or 8% of the largest."}, "notes_on_the_results": {"doubts": ["In r²SCAN and RPBE, on the faces, the cell without the guest is magnetic, which may be an artefact."]}}, "structure": {"about": "The lowest form at the boundary, relaxed in r²SCAN, in Å, from the guest outwards. The boundary is normal to z.", "cell": [[8.525, 0.0, 0.0], [4.262, 9.75, 0.0], [0.0, 0.0, 23.99]], "atoms": "O 0.00 0.00 0.00; Ru 1.49 1.21 0.42; Ru -0.89 0.36 -1.75; Ru 1.37 -1.46 -0.01; Ru -0.74 0.76 1.87; Ru -0.77 -1.93 1.39; Ru -0.76 2.67 0.05; Ru -0.81 -2.32 -1.31; Ru 1.41 -0.72 2.45; Ru 1.36 -1.12 -2.42; Ru -2.87 1.12 0.23; Ru -2.91 -1.35 -0.04; Ru 1.36 1.47 -2.86; Ru 1.40 1.88 3.01; Ru -2.87 -0.72 2.44; Ru 3.49 0.37 -1.59; Ru 1.39 3.54 -1.17; Ru -2.93 -1.12 -2.44; Ru -0.76 2.99 -2.59; Ru 1.39 -3.41 1.66; Ru 3.55 0.74 1.91; Ru -0.74 -1.13 3.94; Ru 1.39 3.77 1.23; Ru -0.78 -1.49 -3.85; Ru 1.36 -3.74 -1.47; Ru -0.74 3.37 2.65; Ru -2.93 1.49 -2.86; Ru 3.57 2.62 0.06; Ru -2.86 1.87 2.99; Ru -0.75 -4.51 0.41; Ru -0.78 1.12 -4.38; Ru -2.88 -3.39 1.64; Ru -0.74 1.47 4.49; Ru -0.75 -3.77 3.16; Ru -2.92 -3.78 -1.48; Ru 1.35 -0.36 -4.93; Ru 1.38 -2.64 4.27; Ru 1.38 0.00 5.03; Ru -0.77 -4.16 -3.10; Ru 3.48 3.00 -2.57; Ru 1.35 -3.00 -4.19; Ru 3.48 -1.50 -3.85; Ru 3.52 -1.13 3.94; Ru -5.00 -1.89 1.37; Ru 3.53 3.38 2.64; Ru -5.03 -2.29 -1.28; Ru 3.48 1.11 -4.37; Ru 1.36 4.16 -3.66; Ru -2.92 -0.36 -4.94; Ru -2.88 -2.63 4.27; Ru -2.88 -0.01 5.03; Ru 3.52 1.48 4.49; Ru -2.91 -3.00 -4.20; Ru 1.39 4.51 3.73; Ru 1.36 2.23 -5.48; Ru 1.39 2.61 5.59; Ru -0.77 3.74 -5.15; Ru -0.78 -0.76 -6.43; Ru -0.75 -3.03 5.78; Ru -0.75 -0.40 6.54; Ru -2.91 2.24 -5.48; Ru -0.78 -3.40 -5.69; Ru -0.75 4.11 5.22; Ru -5.02 -4.49 0.43; Ru -2.88 2.60 5.58; Ru 5.67 3.57 -1.19; Ru 5.65 3.77 1.23; Ru -5.00 -3.77 3.16; Ru -5.04 -4.15 -3.10; Ru 3.49 3.74 -5.15; Ru 1.38 -1.90 6.87; Ru -0.77 1.85 -7.00; Ru 1.36 -2.27 -6.79; Ru 3.49 -0.77 -6.43; Ru 3.51 -0.40 6.54; Ru -0.75 2.20 7.08; Ru 3.52 4.11 5.23; Ru 1.36 0.36 -7.53; Ru -2.88 -1.90 6.87; Ru -2.90 -2.27 -6.79; Ru 1.38 0.73 7.66; Ru 5.62 4.15 -3.67; Ru 1.38 -4.51 6.32; Ru 1.36 4.87 -6.23; Ru 3.49 1.85 -6.99; Ru -2.90 0.36 -7.53; Ru 5.65 4.51 3.73; Ru 3.51 2.20 7.08; Ru -2.88 0.73 7.65; Ru -5.01 -3.03 5.78; Ru -2.88 -4.51 6.32; Ru -5.04 -3.40 -5.69; Ru -0.75 -2.32 8.36; Ru 1.36 2.98 -8.08; Ru -0.77 -2.67 -8.28; Ru 1.38 3.34 8.16; Ru -0.77 4.48 -7.75; Ru -0.77 -0.03 -9.03; Ru -2.90 2.97 -8.08; Ru -0.76 0.36 9.18; Ru -0.75 4.84 7.82; Ru 1.37 -1.54 -9.37; Ru 1.37 -1.15 9.43; Ru 3.49 4.48 -7.74; Ru 3.49 -0.03 -9.03; Ru 5.62 4.87 -6.24; Ru 1.38 -3.76 8.92; Ru 3.51 0.36 9.18; Ru 3.51 4.84 7.82; Ru 1.36 -4.14 -8.86; Ru -2.90 -1.54 -9.37; Ru -0.77 2.56 -9.56; Ru -2.89 -1.15 9.43; Ru -5.02 -2.32 8.36; Ru -0.76 2.95 9.57; Ru -5.03 -2.67 -8.28; Ru -2.89 -3.76 8.92; Ru -2.90 -4.14 -8.86; Ru 1.37 1.12 -10.12; Ru 5.64 3.33 8.16; Ru 3.50 2.56 -9.56; Ru -2.90 1.12 -10.12; Ru 1.37 1.48 10.41; Ru 3.50 2.95 9.57; Ru -2.89 1.48 10.41; Ru -0.76 -1.93 -10.78; Ru -0.76 -1.70 10.83; Ru -0.76 -4.14 10.52; Ru -0.76 -4.51 -10.39; Ru 1.37 3.72 -10.64; Ru 3.50 -1.70 10.83; Ru 1.37 4.12 10.72; Ru -0.76 0.73 -11.73; Ru 1.37 -0.75 -11.93; Ru -5.02 -1.93 -10.78; Ru 1.37 -3.39 -11.62; Ru 3.50 0.73 -11.73; Ru -2.89 -0.75 -11.93; Ru -5.02 -4.14 10.52; Ru -5.03 -4.51 -10.39; Ru -0.76 3.17 11.96; Ru -2.89 -3.39 -11.62; Ru 5.63 3.72 -10.64; Ru 5.63 4.12 10.72; Ru 3.50 3.17 11.96"}, "run_times": ["relaxations with the learned potential PET-MAD, which propose the guest's sites, 3 runs (96 to 144 atoms): 138 to 471 s each on 16 vCPUs (AMD EPYC, Intel Xeon).", "r²SCAN relaxation, 4 runs (96 to 97 atoms): 108 to 309 s each on 8 vCPUs (AMD EPYC).", "r²SCAN single point, with a search for lower electronic states, in the DFT code, 13 runs (96 to 145 atoms): 428 to 1,747 s each on 16 vCPUs (AMD EPYC, Intel Xeon).", "r²SCAN single point, with a search for lower electronic states, in the DFT code, 12 runs (96 to 145 atoms): 32 to 242 s each on one H200.", "PBEsol stresses of the perfect crystal, for its lattice, in the DFT code (2 atoms): 13 s on 16 vCPUs (AMD EPYC).", "PBEsol single point, with a search for lower electronic states, in the DFT code, 2 runs (96 to 97 atoms): 361 to 461 s each on 8 vCPUs (AMD EPYC).", "RPBE stresses of the perfect crystal, for its lattice, in the DFT code (2 atoms): 13 s on 16 vCPUs (AMD EPYC).", "RPBE single point, with a search for lower electronic states, in the DFT code, 2 runs (96 to 97 atoms): 391 to 618 s each on 8 vCPUs (AMD EPYC).", "r²SCAN relaxation, 11 runs (144 to 145 atoms): 12 to 73 s each on one H200.", "r²SCAN relaxation, 30 runs (144 to 145 atoms): 261 to 773 s each on 16 vCPUs (AMD EPYC).", "PBEsol single point, with a search for lower electronic states, in the DFT code, 4 runs (144 to 145 atoms): 31 to 63 s each on one H200.", "RPBE single point, with a search for lower electronic states, in the DFT code, 4 runs (144 to 145 atoms): 34 to 103 s each on one H200.", "r²SCAN relaxation, in which at least one calculation stopped for want of memory, 8 runs: 426 to 4,441 s each on 16 vCPUs (AMD EPYC, AMD EPYC 9R45, Intel Xeon).", "r²SCAN relaxation, 6 runs (143 to 145 atoms): 844 to 3,007 s each on 32 vCPUs (AMD EPYC, AMD EPYC 9755, Intel Xeon).", "r²SCAN relaxation, 2 runs (143 to 144 atoms): 44 to 70 s each on one H100.", "r²SCAN single point, with a search for lower electronic states, in the DFT code (145 atoms): 3,276 s on 32 vCPUs (Intel Xeon).", "PBEsol single point, with a search for lower electronic states, in the DFT code (145 atoms): 53 s on one H100.", "RPBE single point, with a search for lower electronic states, in the DFT code (145 atoms): 113 s on one H100."]}